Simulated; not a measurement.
{"property": "nucleation of a metal on a surface: a small cluster, flat against heaped", "metal": "Nb", "atoms": 4, "substrate": "bare rutile TiO₂(110)", "series": ["Nb clusters on bare rutile TiO₂(110), by the number of atoms", "Clusters of 4 atoms on bare rutile TiO₂(110), by the metal", "Clusters of 4 Nb atoms, by the substrate"], "slab": "The slab was cut from the bulk crystal, with 3 trilayers, of which the lowest is held. Its back has split water, which stands in for the crystal below. Its cell has 126 atoms. Binding on this face swings with the number of layers. The slab's highest filled level lies in its lower half, about 0.3 eV inside the upper half's gap.", "method": "Plane-wave PAW DFT, with a dipole correction, a 2×2 k-mesh and 0.03 eV of Gaussian smearing, from which the energies are extrapolated to none. r²SCAN+rVV10 (cutoff 570 eV) chose the structures. PBEsol (510 eV) and rev-vdW-DF2 (510 eV) relaxed those again wherever they give a value, with no wider search. All are on r²SCAN+rVV10's lattice. HSE06+D3(BJ) (510 eV) gives single points on r²SCAN+rVV10's structures. In the DFT code each final energy had a search for lower electronic states with collinear spins, which doesn't try every magnetic order. There is no spin–orbit, zero-point or thermal term, and no vibrations were calculated. The free atom is in each method's lowest state, which needn't be the real atom's.", "search": "The learned potentials PET-MAD-S v1.6.0 and PET-OMat-S v1.0.0 (with D3) and a third one relaxed 450 random, grown and altered starts, and any that split or came within 4.3 Å of its periodic image was dropped. r²SCAN+rVV10 at 450 eV on a 1×1 k-mesh shifted off Γ began to relax 19 of their low structures, and went on with 8, of which 3 had the full settings. A potential also chose some of the relaxations' steps, but every structure here ends on DFT's own forces (at most 0.06 eV/Å, or 0.08 in the other relaxed methods).", "definitions": "A cluster is heaped if an atom sits on top of others, or stands over 1.2 Å above one and clearly further from the slab, so an upright one counts. Any other is called flat, and can be tilted, puckered or even three-dimensional. Either may be a saddle. One under which a bond of the slab has parted counts apart, as reacted. Reactions, alloying and defects weren't searched for. But for their difference, the energies are of the lower of flat and heaped, and a positive binding is a gain.", "known_errors": "This method missed our own marks against measurements. In r²SCAN+rVV10, dimers' binding on metals had a median error of 47% (0.09 eV; always guessing the measured median gives 34%), too strong in 6 of 14, with the right sign in 10 of 11 changes over 0.1 eV. Lone atoms' binding, nearly all on metals, had a median error of 26% (0.53 eV; always guessing the measured median gives 15%), too strong in 21 of 26, with the right sign in 48 of 62 changes over 0.1 eV. Whether the flat cluster of six is the lower gave the observed wetting in 50 of 59 pairs, and wrongly said 'wets' in 9 and 'does not wet' in 0, while guessing that metals alone are wetted gets 50. No nitride, silica or passivated face was among these. A search of twice the effort from another seed, on 25 random pairs of this sort, ended over 0.1 eV lower for 8 of 129 structures and as much higher for 1 (by at most 1.2 eV, or 11% of that one's binding against free atoms). It found 6 forms that the first hadn't, and missed 3. With a denser mesh (and a metal one layer thicker) or a wider sheet, the binding per atom of 12 clusters of four against free atoms moved by at most 0.09 eV (2%). Heaped less flat moved by at most 0.11 eV (10% of its mean size), but for one case whose new search missed the lowest heap, by 2.0 eV.", "doubts": ["Some of these results are doubtful; see the notes after them."], "energies_eV": {"heaped less flat, for the whole cluster (positive if flat is lower)": {"r²SCAN+rVV10": 2.25, "HSE06+D3(BJ)": 2.26}, "binding per atom, against lone adatoms": {"r²SCAN+rVV10": 0.84, "HSE06+D3(BJ)": 1.31}, "binding of the last atom, against a lone adatom": {"r²SCAN+rVV10": 2.17}, "energy per atom over the bulk metal": {"r²SCAN+rVV10": 1.19, "PBEsol": 1.24, "rev-vdW-DF2": 1.23}, "binding per atom, against free atoms": {"r²SCAN+rVV10": 5.57, "PBEsol": 6.46, "rev-vdW-DF2": 6.12, "HSE06+D3(BJ)": 5.49}, "binding against two clusters, of 2 and 2 atoms": {"r²SCAN+rVV10": 1.91, "PBEsol": 2.02, "rev-vdW-DF2": 1.87, "HSE06+D3(BJ)": 2.45}}, "agreement_on_the_sign": {"heaped less flat, for the whole cluster (positive if flat is lower)": "all 2 methods agree", "binding per atom, against lone adatoms": "all 2 methods agree"}, "changes_of_form": ["In PBEsol the heaped cluster became flat.", "In rev-vdW-DF2 the heaped cluster became flat."], "reacted_over_the_lowest_intact_in_r²SCAN+rVV10_eV": -0.53, "structures_in_r²SCAN+rVV10": {"surface_cell_ang": [[10.97, 0.0], [3.31, 10.46]], "flat": {"shape": "planar", "raised_atoms": 0, "distances_between_neighbours_ang": [2.71, 2.71, 2.73, 2.74], "each_atom's_nearest_in_the_slab_ang": ["O 2.03, O 2.18, O 2.30", "O 2.03, O 2.19, O 2.31", "O 2.03, O 2.18, O 2.29", "O 2.03, O 2.18, O 2.31"], "heights_over_the_clean_slab's_highest_atom_but_H_ang": [0.67, 0.68, 0.67, 0.68], "largest_move_of_a_slab_atom_but_H_ang": 0.33, "bader_charge_e": 3.44, "atoms'_Hirshfeld_moments_muB": [0.5, 0.5, 0.5, 0.5], "moment_of_the_cell_muB": 3.3, "work_function_eV": 3.52, "binding_within_the_cluster_lifted_off_and_frozen_eV": 7.84, "binding_of_that_frozen_cluster_to_the_slab_eV": 14.44, "distance_to_its_periodic_image_ang": 7.2, "atoms_from_its_middle_ang": ["Nb 0.29 1.91 0.00", "Nb 1.89 -0.30 0.00", "Nb -0.28 -1.91 0.00", "Nb -1.89 0.30 0.00"], "nearest_slab_atoms_ang": ["O -0.44 -1.95 -2.02", "O -1.99 0.17 -2.02", "O 0.45 1.95 -2.02", "O 1.99 -0.16 -2.02", "O 1.74 -2.38 -0.66", "O -1.74 2.38 -0.66", "O -0.51 -4.11 -0.61", "O 0.53 4.11 -0.61", "O -4.07 0.76 -0.61", "O 4.08 -0.73 -0.61", "Ti 0.00 0.00 -1.94", "Ti 0.77 -3.60 -2.03", "Ti -3.20 1.82 -2.02", "Ti -0.75 3.60 -2.04", "Ti 3.20 -1.80 -2.03", "Ti 2.47 1.81 -1.97", "Ti -2.48 -1.81 -1.98"]}, "heaped": {"shape": "three-dimensional", "raised_atoms": 1, "distances_between_neighbours_ang": [2.51, 2.58, 2.61, 2.71, 2.74, 3.47], "each_atom's_nearest_in_the_slab_ang": ["O 4.01", "O 2.03, O 2.17, O 2.27", "O 2.14, O 2.16", "O 2.11, O 2.17, O 2.35"], "heights_over_the_clean_slab's_highest_atom_but_H_ang": [2.79, 0.65, 1.07, 0.72], "largest_move_of_a_slab_atom_but_H_ang": 0.4, "bader_charge_e": 2.59, "atoms'_Hirshfeld_moments_muB": [1.6, 0.2, -0.9, -0.4], "moment_of_the_cell_muB": 0.9, "work_function_eV": 3.72, "binding_within_the_cluster_lifted_off_and_frozen_eV": 10.62, "binding_of_that_frozen_cluster_to_the_slab_eV": 9.41, "distance_to_its_periodic_image_ang": 7.7, "atoms_from_its_middle_ang": ["Nb 0.23 -0.19 1.48", "Nb -1.36 0.27 -0.66", "Nb 0.66 1.69 -0.24", "Nb 0.48 -1.76 -0.59"], "nearest_slab_atoms_ang": ["O -1.23 0.23 -2.69", "O 0.32 -1.85 -2.69", "O -1.07 2.45 -1.24", "O 1.28 1.95 -2.29", "O 2.44 -2.38 -1.30", "O -3.36 0.84 -1.31", "O 0.20 -4.00 -1.25", "Ti 0.80 0.07 -2.66", "Ti -2.46 1.91 -2.75", "O 1.19 4.37 -1.20", "Ti -1.68 -1.81 -2.68", "Ti 1.54 -3.51 -2.71", "Ti 0.04 3.65 -2.45", "O -3.58 -1.59 -2.43"]}, "reacted": {"shape": "planar", "distances_between_neighbours_ang": [2.53, 2.71, 2.78, 2.81, 3.06], "each_atom's_nearest_in_the_slab_ang": ["O 2.08, O 2.14, O 2.38", "O 1.99, O 2.14, O 2.22", "O 2.10, O 2.14, O 2.31", "O 1.96, O 2.00, O 2.04"], "heights_over_the_clean_slab's_highest_atom_but_H_ang": [0.8, 0.56, 1.0, 0.55], "slab_bonds_parted": {"O–Ti": 2}, "largest_move_of_a_slab_atom_but_H_ang": 3.11, "bader_charge_e": 4.0, "atoms'_Hirshfeld_moments_muB": [0.0, -0.1, 0.0, 0.3], "moment_of_the_cell_muB": 0.1, "work_function_eV": 3.36, "distance_to_its_periodic_image_ang": 6.7, "atoms_from_its_middle_ang": ["Nb -1.57 0.23 0.07", "Nb -0.27 -2.13 -0.17", "Nb 1.44 -0.32 0.28", "Nb 0.40 2.22 -0.18"], "nearest_slab_atoms_ang": ["O 0.06 0.93 1.26", "O -0.23 -1.95 -2.15", "O 0.69 1.98 -2.15", "O 0.74 4.16 -0.73", "O -1.80 0.15 -1.99", "O -0.26 -4.21 -0.69", "O 2.23 -0.11 -1.70", "O 1.88 -2.39 -0.64", "O -3.80 0.73 -0.62", "Ti 0.18 0.01 -1.98", "Ti -0.48 3.64 -2.38", "Ti -2.28 -1.84 -2.11", "Ti 1.05 -3.62 -2.17", "Ti 2.72 1.75 -2.07", "Ti -3.08 1.68 -2.14", "Ti 3.37 -1.78 -1.81", "O 4.48 -0.88 -0.56", "O -2.65 -3.69 -1.80"]}}, "states_in_HSE06+D3(BJ)": {"flat": {"moment_of_the_cell_muB": -1.0, "work_function_eV": 3.28}, "heaped": {"moment_of_the_cell_muB": 1.0, "work_function_eV": 3.41}, "clean slab": {"band_edges_from_the_vacuum_on_a_2x2_mesh_through_Gamma_eV": [-8.27, -4.88]}, "D3's_part_of_heaped_less_flat_which_can_jump_with_coordination_eV": 0.47}, "lone_adatom": {"binding_against_the_free_atom_eV": {"r²SCAN+rVV10": 4.73, "HSE06+D3(BJ)": 4.18}, "in_r²SCAN+rVV10": {"each_atom's_nearest_in_the_slab_ang": ["O 1.86, O 1.86, O 2.04"], "heights_over_the_clean_slab's_highest_atom_but_H_ang": [0.71], "largest_move_of_a_slab_atom_but_H_ang": 0.56, "bader_charge_e": 1.68, "atoms'_Hirshfeld_moments_muB": [0.8], "moment_of_the_cell_muB": 1.6, "work_function_eV": 4.21}}, "free_atom's_unpaired_electrons": {"r²SCAN+rVV10": 5.0, "PBEsol": 5.0, "rev-vdW-DF2": 5.0, "HSE06+D3(BJ)": 5.0}, "bulk_metal_cohesive_energy_eV": {"r²SCAN+rVV10": 6.76, "PBEsol": 7.7, "rev-vdW-DF2": 7.34}, "clean_slab_in_r²SCAN+rVV10": {"band_edges_from_the_vacuum_on_a_2x2_mesh_through_Gamma_eV": [-7.53, -5.3]}, "other_runs": "Those of the lone adatom, the clean slab and the other references are in this pair's record of two atoms, and each smaller cluster's in its own.", "notes_on_the_results": {"doubts": ["With 1, 2, 3 and 4 Nb a reacted structure lies lower in r²SCAN+rVV10, so the intact ones that the energies use are only metastable.", "The program questioned the state or energy of the lone adatom in HSE06+D3(BJ) (changed_filling, excitonic_instability), the flat cluster in HSE06+D3(BJ) (excitonic_instability), the heaped cluster in HSE06+D3(BJ) (excitonic_instability), the free atom in PBEsol (fractionally_occupied_shell) and the free atom in rev-vdW-DF2 (fractionally_occupied_shell)."]}, "run_times": ["relaxations with a learned potential, and not DFT, 5 runs (130 atoms): 1 to 28 s each on one shared H100.", "search for a cluster's structures on the learned potential PET-MAD-S v1.6.0 (130 atoms): 1,074 s on 8 vCPUs (AMD EPYC).", "search for a cluster's structures on the learned potential PET-OMat-S v1.0.0 (130 atoms): 621 s on 8 vCPUs (Intel Xeon).", "r²SCAN+rVV10 points of a first look at a cluster, in the DFT code, 11 runs (130 atoms): 17 to 26 s each on one H100.", "r²SCAN+rVV10 points of a first look at a cluster (first steps chosen on PET-OMat-S v1.0.0, corrected to them), in the DFT code, 4 runs (130 atoms): 24 to 29 s each on one H100.", "r²SCAN+rVV10 points of a first look at a cluster (first steps chosen on PET-MAD-S v1.6.0, corrected to them), in the DFT code, 4 runs (130 atoms): 31 to 48 s each on one H100.", "r²SCAN+rVV10 points that relax a cluster (first steps chosen on PET-MAD-S v1.6.0, corrected to them), in the DFT code, 4 runs (130 atoms): 38 to 64 s each on one H100.", "r²SCAN+rVV10 points that relax a cluster, in the DFT code, 3 runs (130 atoms): 31 to 69 s each on one H100.", "r²SCAN+rVV10 points that relax a cluster (first steps chosen on PET-OMat-S v1.0.0, corrected to them), in the DFT code (130 atoms): 88 s on one H100.", "r²SCAN+rVV10 points that relax a cluster, with the search for lower states (first steps chosen on PET-MAD-S v1.6.0, corrected to them), in the DFT code, 2 runs (130 atoms): 97 to 106 s each on one H100.", "r²SCAN+rVV10 points that relax a cluster, with the search for lower states, in the DFT code (130 atoms): 100 s on one H100.", "PBEsol points that relax a cluster, with the search for lower states (first steps chosen on PET-MAD-S v1.6.0, corrected to them), in the DFT code (130 atoms): 72 s on one H100.", "rev-vdW-DF2 points that relax a cluster, with the search for lower states (first steps chosen on PET-MAD-S v1.6.0, corrected to them), in the DFT code (130 atoms): 102 s on one H100.", "HSE06+D3(BJ) single point of a cluster on its slab, with the search for lower states, in the DFT code, 2 runs (130 atoms): 133 to 232 s each on one H100.", "r²SCAN+rVV10 single points of a cluster lifted off its slab, with the search for lower states, in the DFT code, 2 runs (4 atoms): 17 to 19 s each on one H100.", "PBEsol points that relax a cluster, with the search for lower states, in the DFT code, 3 runs (130 atoms): 81 to 106 s each on one H100.", "rev-vdW-DF2 points that relax a cluster, with the search for lower states, in the DFT code, 3 runs (130 atoms): 86 to 100 s each on one H100."]}